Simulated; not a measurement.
{"material": "Fd-3m LaRh₂(110) on Cc Cu₂GeSe₃(010)", "family": "metals on semiconductors and insulators", "design": {"substrate": "Cu2GeSe3", "film": "LaRh2", "fit": 1}, "method": "One abrupt interface between two stoichiometric slabs in vacuum, at 0 K, with the film strained to the substrate. Indices are on the axes of each space group's standard setting. Each crystal was relaxed beforehand in r²SCAN+rVV10 in VASP. The learned potential PET-MAD ranked its faces and endings, and with D3 chose the arrangement, and but for magnetic metals and some other magnets set the film's thinning and inner displacements and each slab's far face, which DFT holds as they are. r²SCAN+rVV10 in our DFT code (PAW, 480 eV, dipole correction) relaxed up to 6 Å on each side of the interface, and the same atoms of each slab alone, for up to three pairs of endings. The values are those of the pair with the highest work of separation less the cost of its two cuts, which is the potential's less what the bare slabs gain in DFT. Band edges are those of the unstrained bulk crystals in HSE06, plus any spin–orbit shift from r²SCAN in VASP, lined up by the atoms' potentials in each slab's middle, and followed to the interface along any field there.", "check_against_measurements": {"summary": "The barriers were compared with published measurements on 249 pairs, whatever face was measured and with a pair's two barriers related by its measured gap, and were 0.45 eV off for electrons and 0.53 for holes (root mean square), with the largest misses on wide gaps. Their differences between two substrates under one metal beat predicting none, though for electrons only narrowly without the gaps of over 5 eV, but those between two metals on one substrate didn't: they were 0.44 eV off against 0.38, though 70% of those measured at 0.2 eV or more had the right sign. The works were compared with those of 62 pairs, mostly from liquid drops on ceramics or glass and then raised by 28% (the median by which the solid metals' calculated surface energies exceed their liquids' measured surface tensions), and were 0.76 J/m² too high on average, most of all on nitrides, SiC and diamond, and their differences were worse than predicting none (1.04 against 0.54 J/m²). The dipole is unchecked. Where two metals' barriers were calculated to differ by 0.65 eV or more, the measured difference was typically a third of that, so a ranking of metals is the calculation's, and may not hold in real contacts. The 25 electron barriers that were calculated at 0.6 eV or less, with 1.5 eV or more for holes, were 0.5 eV too low on average. About a fifth of the library was added after this comparison: most of its magnets, ordered alloys and semimetals, every crystal of over 24 atoms, and those with Pr, Nd or a noble gas. Eleven electron barriers with those metals, seven of them Cr's, were then 0.77 eV off, or 0.43 without Cr on BN, which was 2.2 eV too low. Three more were stopped unfinished.", "properties": {"electron barrier": {"bar": "missed, with an error in a change of substrate of 0.63 eV, against a bar of 0.40 and 1.31 for predicting no change", "least_change_taken_as_resolved": "0.65 eV"}, "hole barrier": {"bar": "missed, with an error in a change of substrate of 0.80 eV, against a bar of 0.40 and 1.71 for predicting no change", "least_change_taken_as_resolved": "0.8 eV"}}, "failed": {"a barrier's change between two metals on one substrate": "an error of 0.44 eV, against a bar of 0.40 and 0.38 for predicting no change", "work of separation": "an error in a change of 1.04 J/m², against a bar of 0.45 and 0.54 for predicting no change"}}, "known_limit": "Against measurements of liquid metals on crystals with a gap, this method's works of separation did worse than predicting no change. They are those of ideal, clean faces, and can be many times the measured ones, above all on diamond, SiC and nitrides. Our DFT code often warns that a k-mesh, which is shifted off Γ, lacks the crystal's symmetry. For 107 bulk crystals with that warning, the HSE06 gaps were within 0.1 eV of VASP's. Its effect on the slabs is untested.", "warnings": ["Nothing tests how far the two crystals would react in time, or whether this interface could be grown. Other faces, endings or oxygen contents can give very different values."], "caution": "Some of these results are doubtful; see the notes after them.", "substrate": {"formula": "Cu2GeSe3", "space_group": "Cc", "lattice_lengths_A": [6.754, 11.783, 6.797], "face": "(010)", "cells_in_the_ending": 1, "outer_planes_before_relaxing": "CuGeSe₂, Cu₂Se₂ at 1.9 Å", "on_the_relaxed_bare_face": "each element's outermost atom lies at a depth of 0.0 Å for Se, 0.8 Å for Ge and 0.8 Å for Cu", "hse06_gap_eV": 0.48, "r2scan_rvv10_gap_without_spin_orbit_coupling_eV": 0.08, "spin_orbit_coupling_included": true, "bare_ionisation_energy_eV": 5.32, "bare_electron_affinity_eV": 4.84}, "film": {"formula": "LaRh2", "space_group": "Fd-3m", "lattice_lengths_A": [7.628, 7.628, 7.628], "face": "(110)", "cells_in_the_ending": 1, "outer_planes_before_relaxing": "La₂Rh₂, Rh₂ at 1.3 Å, La₂Rh₂ at 2.7 Å", "on_the_relaxed_bare_face": "each element's outermost atom lies at a depth of 0.0 Å for La and 0.3 Å for Rh", "note": "The lattice lengths are the unstrained crystal's, and the bare levels the strained film's.", "bare_work_function_eV": 2.97}, "fit": "2 cells of LaRh₂(110) on 2 of Cu₂GeSe₃(010), with [001] along [101], in 86.7 Å² and 156 atoms; the film is strained by +3.1% and +2.2% in the plane and −2.5% along its normal", "values": {"electron_barrier_eV": -0.09, "hole_barrier_eV": 0.57, "work_of_separation_J_per_m2": 2.5, "shortest_distance_across_A": 2.38, "interface_dipole_eV": -1.78}, "standard_errors": {"electron_barrier_eV": 0.2, "hole_barrier_eV": 0.2, "interface_dipole_eV": 0.2}, "definitions": {"electron_barrier_eV": "The substrate's conduction edge less the Fermi level.", "hole_barrier_eV": "The Fermi level less the substrate's valence edge.", "work_of_separation_J_per_m2": "The energy to part the interface into two relaxed slabs, with the film still strained.", "shortest_distance_across_A": "The shortest distance between an atom of the substrate and one of the film.", "interface_dipole_eV": "How far joining raises the film's levels against the substrate's, from where a common vacuum level puts them.", "standard_errors": "Rough allowances for tied endings, a field in a slab, charge in r²SCAN's bands or a semimetal's gap on the k-mesh. They aren't statistical, and leave out the method's own error."}, "search": ["the learned potential PET-MAD, with D3's dispersion, relaxed 32 placings of 3 pairs of endings, and has a work of separation of 2.65 J/m² for this one", "Cu₂GeSe₃ ends, before relaxing and in one cell of its face, in CuGeSe₂, Cu₂Se₂ at 1.9 Å", "LaRh₂ ends, before relaxing and in one cell of its face, in La₂Rh₂, Rh₂ at 1.3 Å, La₂Rh₂ at 2.7 Å"], "other_endings": ["in the same DFT with LaRh₂ ending in Rh₂, La₂Rh₂ at 1.3 Å, Rh₂ at 2.7 Å, which ranks 0.08 J/m² behind: electron barrier −0.03 eV, hole barrier 0.51 eV, dipole −0.92 eV and work of separation 2.41 J/m², with a bare work function of 3.89 eV for LaRh₂ and Rh–Ge nearest across (its joined cell's furthest atom, of La, moved 2.53 Å; less sure, for charge in r²SCAN's own bands, a negative barrier, a rearranged joined cell and the start of a reaction or of mixing)", "in the same DFT with LaRh₂ ending in Rh, La₂Rh₂ at 1.3 Å, Rh₂ at 2.7 Å (the cut goes through a plane of Rh₂, and leaves it partly filled, with Rh), which ranks 0.25 J/m² behind: electron barrier 0.02 eV, hole barrier 0.47 eV, dipole −1.75 eV and work of separation 2.22 J/m², with a bare work function of 3.10 eV for LaRh₂ and Rh–Se nearest across (its joined cell's furthest atom, of Ge, moved 2.08 Å; less sure, for charge in r²SCAN's own bands, a rearranged joined cell and a rearranged bare slab)"], "bonding": "shortest distance across 2.38 Å (Rh–Ge, the film's atom first); contacts within 1.17 times their covalent radii and 0.7 Å of both atoms' shortest: Rh–Ge 6.9 per nm² at 2.38–2.48 Å, Rh–Se 8.1 per nm² at 2.49–2.73 Å, Rh–Cu 2.3 per nm² at 2.70–3.02 Å, La–Se 11.5 per nm² at 2.83–3.17 Å, La–Cu 3.5 per nm² at 3.25–3.28 Å", "structure": {"cell_A": [[-4.526, 6.421, 0.0], [-8.983, -6.421, 0.0], [0.0, 0.0, 50.4]], "symbols": "Se Se Cu Ge Cu Se Se Cu Ge Cu Se Se Se Se Cu Ge Cu Se Se Cu Ge Cu Se Se Se Se Cu Ge Cu Se Se Cu Ge Cu Se Se Se Se Cu Ge Cu Se Se Cu Ge Cu Se Se Se Se Cu Ge Cu Se Se Cu Ge Cu Se Se Se Se Cu Ge Cu Se Se Cu Ge Cu Se Se Se Se Cu Ge Cu Se Se Cu Ge Cu Se Se Se Se Cu Ge Cu Se Se Cu Ge Cu Se Se Rh Rh La La Rh Rh Rh Rh La La Rh Rh Rh Rh La La Rh Rh Rh Rh La La Rh Rh Rh Rh La La Rh Rh Rh Rh La La Rh Rh Rh Rh La La Rh Rh Rh Rh La La Rh Rh Rh Rh La La Rh Rh Rh Rh La La Rh Rh", "substrate_atoms": 96, "positions_from_the_learned_potential_A": [[-4.69, 3.98, 7.47], [-2.41, 0.84, 7.37], [-0.51, -0.23, 8.27], [-2.7, 3.0, 8.14], [-3.35, 0.12, 9.47], [-10.21, -2.31, 9.58], [-5.67, 0.87, 9.61], [-7.95, -3.13, 9.54], [-9.09, -6.27, 11.51], [-2.28, 3.2, 11.54], [-4.57, 4.08, 11.54], [-2.38, 0.82, 11.55], [-10.27, -2.38, 13.54], [-5.66, 0.86, 13.54], [-3.39, 0.0, 13.55], [-8.0, -3.07, 13.57], [-0.09, 0.03, 15.46], [-4.59, 4.08, 15.48], [-2.32, 0.86, 15.5], [-2.35, 3.24, 15.52], [-3.51, 0.14, 17.41], [-7.88, -3.21, 17.43], [-10.15, -2.35, 17.44], [-5.77, 0.83, 17.44], [-4.66, 4.04, 19.43], [-2.28, 0.86, 19.43], [-0.01, 0.0, 19.44], [-2.39, 3.35, 19.46], [-3.46, 0.03, 21.35], [-10.19, -2.35, 21.38], [-5.7, 0.86, 21.39], [-7.96, -3.18, 21.42], [-0.13, 0.14, 23.31], [-2.28, 3.21, 23.32], [-4.55, 4.07, 23.33], [-2.4, 0.83, 23.33], [-10.28, -2.46, 25.36], [-5.58, 0.91, 25.29], [-3.26, 0.1, 25.45], [-8.02, -3.11, 25.29], [-0.26, 0.02, 27.14], [-4.4, 3.94, 27.15], [-2.49, 0.59, 27.72], [-10.91, -3.54, 27.41], [-2.75, 1.33, 30.23], [-8.63, -2.95, 28.77], [-10.74, -1.83, 29.22], [-5.54, 0.02, 29.29], [-6.92, -2.44, 7.47], [-9.17, 0.84, 7.37], [-7.26, -0.23, 8.27], [-4.93, -3.42, 8.14], [-10.11, 0.12, 9.47], [-3.46, -2.31, 9.58], [-7.9, -5.55, 9.61], [-5.72, 3.29, 9.54], [-6.86, 0.15, 11.51], [-4.51, -3.22, 11.54], [-6.8, -2.35, 11.54], [-9.14, 0.82, 11.55], [-3.51, -2.38, 13.54], [-7.89, -5.56, 13.54], [-10.15, 0.0, 13.55], [-5.77, 3.35, 13.57], [-6.84, 0.03, 15.46], [-6.81, -2.35, 15.48], [-9.08, 0.86, 15.5], [-4.58, -3.18, 15.52], [-10.26, 0.14, 17.41], [-5.65, 3.21, 17.43], [-3.4, -2.35, 17.44], [-8.0, -5.6, 17.44], [-6.89, -2.38, 19.43], [-9.04, 0.86, 19.43], [-6.77, 0.0, 19.44], [-4.62, -3.07, 19.46], [-10.22, 0.03, 21.35], [-3.44, -2.35, 21.38], [-7.93, -5.56, 21.39], [-5.73, 3.24, 21.42], [-6.88, 0.14, 23.31], [-4.51, -3.21, 23.32], [-6.78, -2.35, 23.33], [-9.15, 0.83, 23.33], [-3.53, -2.28, 25.34], [-7.89, -5.62, 25.32], [-10.15, -0.08, 25.29], [-5.83, 3.36, 25.31], [-6.73, 0.19, 27.23], [-6.88, -2.28, 27.19], [-9.02, 0.72, 27.21], [-4.89, -3.47, 26.87], [-7.16, -1.94, 30.43], [-5.5, 2.26, 28.39], [-7.23, 2.95, 30.15], [-8.11, -5.32, 29.04], [-11.82, -0.32, 43.03], [-7.24, -1.94, 43.02], [-9.08, -4.19, 42.3], [-9.99, 1.93, 42.3], [-9.53, -1.14, 41.78], [-2.79, 3.68, 41.77], [-7.24, -2.0, 40.55], [-11.82, -0.27, 40.55], [-9.0, 0.5, 39.3], [-10.07, -2.77, 39.3], [-0.53, 0.47, 39.31], [-7.27, -4.34, 39.31], [-11.79, -0.33, 37.93], [-7.28, -1.93, 37.93], [-8.94, -4.37, 36.62], [-10.12, 2.1, 36.62], [-9.53, -1.13, 36.62], [-2.79, 3.68, 36.62], [-7.28, -1.91, 35.34], [-11.79, -0.35, 35.27], [-9.12, 0.64, 33.68], [-10.19, -2.61, 34.07], [-0.54, 0.45, 34.01], [-7.25, -4.33, 34.06], [-11.73, -0.44, 32.63], [-7.2, -1.89, 32.82], [-8.84, -4.42, 31.7], [-9.76, 1.16, 29.89], [-9.4, -1.37, 31.25], [-2.7, 3.54, 31.24], [-7.33, 2.89, 43.03], [-2.75, 1.27, 43.02], [-4.58, -0.98, 42.3], [-5.5, 5.14, 42.3], [-5.04, 2.07, 41.78], [-7.29, 0.47, 41.77], [-2.75, 1.21, 40.55], [-7.33, 2.94, 40.55], [-4.51, 3.71, 39.3], [-5.58, 0.44, 39.3], [-5.02, -2.74, 39.31], [-2.78, -1.13, 39.31], [-7.29, 2.88, 37.93], [-2.79, 1.28, 37.93], [-4.45, -1.16, 36.62], [-5.63, 5.32, 36.62], [-5.04, 2.08, 36.62], [-7.28, 0.47, 36.62], [-2.82, 1.32, 35.27], [-7.26, 2.84, 35.3], [-4.59, 3.8, 33.69], [-5.68, 0.57, 33.96], [-4.99, -2.75, 34.09], [-2.76, -1.15, 34.07], [-7.22, 2.82, 32.7], [-2.82, 1.18, 32.7], [-4.26, -1.36, 31.57], [-4.9, 4.94, 30.0], [-4.96, 1.89, 31.02], [-7.18, 0.41, 31.25]], "relaxed_positions_A": [[-4.69, 3.98, 7.47], [-2.41, 0.84, 7.37], [-0.51, -0.23, 8.27], [-2.7, 3.0, 8.14], [-3.35, 0.12, 9.47], [-10.21, -2.31, 9.58], [-5.67, 0.87, 9.61], [-7.95, -3.13, 9.54], [-9.09, -6.27, 11.51], [-2.28, 3.2, 11.54], [-4.57, 4.08, 11.54], [-2.38, 0.82, 11.55], [-10.27, -2.38, 13.54], [-5.66, 0.86, 13.54], [-3.39, 0.0, 13.55], [-8.0, -3.07, 13.57], [-0.09, 0.03, 15.46], [-4.59, 4.08, 15.48], [-2.32, 0.86, 15.5], [-2.35, 3.24, 15.52], [-3.51, 0.14, 17.41], [-7.88, -3.21, 17.43], [-10.15, -2.35, 17.44], [-5.77, 0.83, 17.44], [-4.66, 4.04, 19.43], [-2.28, 0.86, 19.43], [-0.01, 0.0, 19.44], [-2.39, 3.35, 19.46], [-3.46, 0.03, 21.35], [-10.19, -2.35, 21.38], [-5.7, 0.86, 21.39], [-7.96, -3.18, 21.42], [-0.13, 0.14, 23.31], [-2.28, 3.21, 23.32], [-4.55, 4.07, 23.33], [-2.4, 0.83, 23.33], [-10.29, -2.43, 25.35], [-5.58, 0.91, 25.29], [-3.29, 0.1, 25.44], [-8.04, -3.11, 25.29], [-0.27, 0.02, 27.17], [-4.42, 3.96, 27.15], [-2.5, 0.64, 27.69], [-10.95, -3.48, 27.42], [-2.73, 1.33, 30.27], [-8.65, -2.89, 28.81], [-10.76, -1.81, 29.26], [-5.56, -0.02, 29.28], [-6.92, -2.44, 7.47], [-9.17, 0.84, 7.37], [-7.26, -0.23, 8.27], [-4.93, -3.42, 8.14], [-10.11, 0.12, 9.47], [-3.46, -2.31, 9.58], [-7.9, -5.55, 9.61], [-5.72, 3.29, 9.54], [-6.86, 0.15, 11.51], [-4.51, -3.22, 11.54], [-6.8, -2.35, 11.54], [-9.14, 0.82, 11.55], [-3.51, -2.38, 13.54], [-7.89, -5.56, 13.54], [-10.15, 0.0, 13.55], [-5.77, 3.35, 13.57], [-6.84, 0.03, 15.46], [-6.81, -2.35, 15.48], [-9.08, 0.86, 15.5], [-4.58, -3.18, 15.52], [-10.26, 0.14, 17.41], [-5.65, 3.21, 17.43], [-3.4, -2.35, 17.44], [-8.0, -5.6, 17.44], [-6.89, -2.38, 19.43], [-9.04, 0.86, 19.43], [-6.77, 0.0, 19.44], [-4.62, -3.07, 19.46], [-10.22, 0.03, 21.35], [-3.44, -2.35, 21.38], [-7.93, -5.56, 21.39], [-5.73, 3.24, 21.42], [-6.88, 0.14, 23.31], [-4.51, -3.21, 23.32], [-6.78, -2.35, 23.33], [-9.15, 0.83, 23.33], [-3.56, -2.28, 25.34], [-7.91, -5.63, 25.33], [-10.16, -0.05, 25.33], [-5.85, 3.37, 25.3], [-6.74, 0.19, 27.21], [-6.91, -2.28, 27.19], [-9.02, 0.75, 27.25], [-4.91, -3.46, 26.84], [-7.16, -1.93, 30.46], [-5.42, 2.22, 28.4], [-7.19, 2.92, 30.18], [-8.13, -5.28, 29.02], [-11.79, -0.34, 43.04], [-7.21, -1.96, 43.04], [-9.05, -4.21, 42.31], [-9.97, 1.91, 42.32], [-9.51, -1.16, 41.79], [-2.77, 3.66, 41.79], [-7.21, -2.02, 40.57], [-11.8, -0.28, 40.57], [-8.97, 0.48, 39.31], [-10.04, -2.79, 39.31], [-0.5, 0.45, 39.32], [-7.24, -4.36, 39.33], [-11.76, -0.35, 37.95], [-7.25, -1.95, 37.95], [-8.91, -4.38, 36.63], [-10.09, 2.09, 36.63], [-9.5, -1.15, 36.63], [-2.76, 3.66, 36.63], [-7.25, -1.9, 35.37], [-11.75, -0.38, 35.28], [-9.07, 0.61, 33.75], [-10.13, -2.64, 34.1], [-0.52, 0.46, 34.07], [-7.23, -4.33, 34.1], [-11.73, -0.43, 32.62], [-7.15, -1.94, 32.84], [-8.82, -4.42, 31.7], [-9.78, 1.12, 29.95], [-9.39, -1.37, 31.31], [-2.66, 3.53, 31.32], [-7.3, 2.87, 43.04], [-2.72, 1.25, 43.04], [-4.56, -1.0, 42.31], [-5.47, 5.12, 42.32], [-5.01, 2.06, 41.79], [-7.26, 0.45, 41.79], [-2.72, 1.19, 40.57], [-7.3, 2.93, 40.57], [-4.48, 3.7, 39.31], [-5.55, 0.43, 39.31], [-5.0, -2.76, 39.32], [-2.75, -1.15, 39.33], [-7.27, 2.87, 37.95], [-2.76, 1.26, 37.95], [-4.42, -1.17, 36.63], [-5.6, 5.3, 36.63], [-5.01, 2.06, 36.63], [-7.25, 0.45, 36.63], [-2.83, 1.32, 35.28], [-7.21, 2.79, 35.31], [-4.56, 3.8, 33.75], [-5.65, 0.56, 33.96], [-4.96, -2.76, 34.13], [-2.71, -1.17, 34.11], [-7.24, 2.84, 32.7], [-2.72, 1.13, 32.71], [-4.24, -1.37, 31.6], [-4.85, 4.94, 30.08], [-4.91, 1.91, 31.03], [-7.15, 0.42, 31.26]], "largest_force_eV_per_A": 0.029}, "notes_on_the_results": {"warnings": ["The Fermi level has reached r²SCAN's own conduction band, whose carriers hold it back, so the barriers are less sure. The edges are read just behind the relaxed atoms.", "A negative barrier's size isn't reliable, since the edges were corrected after the charge had settled, and the k-mesh misses the band's extremum. It means that there is little or no barrier, and that the other is about the gap.", "The joined cell has rearranged, moving an atom of Ge in Cu₂GeSe₃ by 3.9 Å and an atom of La in LaRh₂ by 1.7 Å, and another search could end elsewhere.", "The crystals have begun to react or mix, and the values include that. These atoms have lost at least half of their shortest bonds to their own crystal, and are bonded to the other: 2 Ge of Cu₂GeSe₃ (from Se to Rh), 1 Se of Cu₂GeSe₃ (from Cu to Rh) and 2 La of LaRh₂ (from Rh to Se)."]}, "run_times": ["structure search with the learned potential PET-MAD and D3 (156 atoms): 466 s on 16 vCPUs (AMD EPYC).", "r²SCAN+rVV10 potentials and edges of a bulk crystal in our DFT code (12 atoms): 21 s on 16 vCPUs (AMD EPYC).", "HSE06 band edges of a bulk crystal in our DFT code (12 atoms): 28 s on 16 vCPUs (AMD EPYC).", "r²SCAN+rVV10 relaxation of a slab in our DFT code, 7 runs (60 to 156 atoms): 96 to 971 s each on 16 vCPUs (AMD EPYC, Intel Xeon).", "r²SCAN+rVV10 single point of a slab in our DFT code, 3 runs (156 atoms): 418 to 565 s each on 60 vCPUs (Intel Xeon).", "r²SCAN+rVV10 single point of a slab in our DFT code, 4 runs (60 to 96 atoms): 83 to 306 s each on 16 vCPUs (AMD EPYC, Intel Xeon)."]}